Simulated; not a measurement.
{"formula": "Sr2CmNbO6", "space_group": "P2_1/c", "property": "Bader charges", "method": {"name": "r²SCAN, with Bader's analysis of the density", "program": "our DFT code", "known_error": "In our tests on over 100 crystals, our DFT code's and VASP's mean charges of an element differed by 0.01 e in the median, and by about 0.3 e at most, in perchlorates, where our DFT code's match a calculation with all the electrons."}, "notes": ["A Bader charge is not an oxidation state: in a salt it's usually smaller, and in an alloy it also counts how the atoms share the space.", "Our own script averages the atoms' charges, and gives any maximum of the density on a bond between two like atoms of a non-metal or metalloid to those atoms.", "The values leave out spin–orbit coupling.", "The remaining notes are on the crystal's structure and ground state.", "Nearly all the compounds of Cm from which the hull is built are copies of like elements' compounds, so a missing competing phase is likelier than usual.", "The gap in r²SCAN is typically 20 to 30% too narrow, by our tests.", "With spin–orbit coupling a gap in r²SCAN is usually too narrow, so it needn't be nearer the real one than the gap without.", "r²SCAN can choose the wrong magnetic order, or give one to a crystal that really has none."], "caution": "The crystal's structure or ground state is in some doubt; see the notes after the results.", "structure": {"cell": {"a": 5.855, "b": 5.987, "c": 10.168, "beta": 124.87}, "sites": [["Sr", "4e", 0.2602, 0.0438, 0.7491], ["Cm", "2a", 0, 0, 0], ["Nb", "2d", 0.5, 0, 0.5], ["O", "4e", 0.1778, 0.0327, 0.2704], ["O", "4e", 0.272, 0.6884, 0.0462], ["O", "4e", 0.3683, 0.2258, 0.0527]], "relaxed_in": "r²SCAN", "starting_structure": "a guess, made by putting other elements into another crystal's structure, with its cell estimated from like compounds, by learned potentials and a fit to DFT's volumes"}, "values": {"mean_charges_e": {"Sr": 1.61, "Cm": 2.07, "Nb": 2.86, "O": -1.36}, "mean_basin_volumes_Å3": {"Sr": 16.7, "Cm": 16.9, "Nb": 8.9, "O": 14.5}}, "ground_state": {"method": "r²SCAN", "program": "our DFT code", "energy_above_hull_meV_per_atom": 0, "magnetic_order": "antiferromagnetic"}, "notes_on_the_results": {"notes": ["The remaining notes are on the crystal's structure and ground state.", "The ground state's band edges weren't searched for again with spin–orbit coupling, so its gap with that may be too wide."]}, "run_times": {"this_property": ["Our DFT code, r²SCAN single point with Bader charges (40 atoms, 80 k-points, spin-polarised): 47 s on 16 vCPUs (AMD EPYC)."]}}